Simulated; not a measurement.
{"formula": "Ba3Y2H2O5", "space_group": "Imm2", "property": "elastic stiffness", "method": {"name": "r²SCAN, from the stresses under strains of about 1% with the atoms relaxed, at 0 K", "program": "dft", "known_error": "In our tests of r²SCAN on semiconductors and insulators without moments, the bulk modulus was typically 6% from the measured one (167 crystals), and the shear modulus 4%, mostly too high (57)."}, "notes": ["The constants are the independent ones, in Voigt's notation, with x along a and y in the plane of a and b.", "The first three moduli are a polycrystal's, as Hill's means of Reuss's and Voigt's bounds, and they give the sound speeds and the Debye temperature. The hydrostatic bulk modulus is a single crystal's, in the limit of zero pressure. The minimum conductivity is Cahill's estimate of what vibrations alone would carry in the same solid fully disordered, at high temperature, and isn't the crystal's.", "An elastically stable crystal can still have unstable vibrations.", "The remaining notes are on the crystal's structure and ground state.", "The gap in r²SCAN is typically 20 to 30% too narrow, by our tests."], "structure": {"cell": {"a": 4.42, "b": 22.841, "c": 4.407}, "sites": [["Ba", "2a", 0, 0, 0], ["Ba", "4d", 0, 0.1738, 0.0647], ["Y", "4d", 0, 0.4058, 0.0597], ["O", "2b", 0, 0.5, 0.1093], ["O", "4d", 0, 0.1042, 0.5728], ["O", "4d", 0, 0.3927, 0.5632], ["H", "4d", 0, 0.2969, 0.0619]], "relaxed_in": "r²SCAN", "starting_structure": "a guess, made by putting other elements into another crystal's structure, and relaxing or resizing it with learned potentials"}, "values": {"bulk_modulus_GPa": 66.9, "shear_modulus_GPa": 33.2, "young_modulus_GPa": 85.6, "poisson_ratio": 0.29, "elastically_stable": true, "elastic_constants_GPa": {"C11": 138, "C12": 35.7, "C13": 55.1, "C22": 92.3, "C23": 38.0, "C33": 131, "C44": 23.9, "C55": 46.5, "C66": 25.0}, "density_g_per_cm3": 5.01, "hydrostatic_bulk_modulus_GPa": 65.1, "bulk_modulus_bounds_GPa": [65.1, 68.7], "shear_modulus_bounds_GPa": [31.9, 34.5], "universal_anisotropy_index": 0.46, "bulk_over_shear_modulus": 2.01, "young_moduli_along_x_y_z_GPa": [110, 77.9, 102], "linear_compressibilities_along_x_y_z_per_TPa": [3.72, 7.83, 3.8], "longitudinal_sound_speed_km_per_s": 4.71, "transverse_sound_speed_km_per_s": 2.57, "mean_sound_speed_km_per_s": 2.87, "debye_temperature_K": 323, "minimum_lattice_thermal_conductivity_W_per_m_K": 0.78}, "ground_state": {"method": "r²SCAN", "program": "dft", "energy_above_hull_meV_per_atom": 4, "magnetic_order": "none"}, "run_times": {"this_property": ["r²SCAN relaxation in a fixed cell for the elastic constants, 6 runs (12 atoms, 80 k-points): from 14 s (6 steps) to 31 s (5 steps) on 16 vCPUs (Intel Xeon), summing to 2.1 min.", "r²SCAN relaxation in a fixed cell for the elastic constants (12 atoms, 80 k-points, 2 steps): 18 s on 4 vCPUs (Intel Xeon).", "Together these used 35 vCPU-minutes."]}}